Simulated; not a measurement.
{"property": "wetting of a surface by a metal: the energies of its first pseudomorphic layers", "metal": "V", "substrate": "Au(110)", "series": ["Whole layers on Au(110), by the metal", "Whole layers of V, by the substrate"], "slab": "The slab was cut from the bulk crystal, and its lowest 3 atoms are held. Its cell has 11 atoms.", "method": "Plane-wave PAW DFT, with a dipole correction, a 17×12 k-mesh shifted off Γ and 0.15 eV of Gaussian smearing, from which the energies are extrapolated to none. r²SCAN+rVV10 (cutoff 450 eV) chose the structures. PBEsol (420 eV), rev-vdW-DF2 (420 eV) and RPBE (420 eV) relaxed those again wherever they give a value, with no wider search. Each of these has its own lattice constant. In the DFT code each final energy had a search for lower electronic states with collinear spins, which doesn't try every magnetic order. There is no spin–orbit, zero-point or thermal term, and no vibrations were calculated. The free atom is in each method's lowest state, which needn't be the real atom's.", "search": "Each layer has one atom in the face's smallest cell. It was relaxed from each deep hollow of the best stack so far. The stacks of two and three were also built whole on the clean slab, with each layer in either of its two deepest places, and relaxed. Each method then relaxed the best again from a shifted start with no symmetry, while the other places may be saddles. The buried layer began as the first, with its atom and the substrate's top one swapped. The face's smallest cell allows nothing with a longer period, such as a slightly denser or looser layer, a dislocation, a ripple, or an alloy or antiferromagnetic order within a layer, any of which could lie lower. The clean face is unreconstructed too, which favours wetting where the real one reconstructs.", "definitions": "A layer's energy is the best stack's with it less the best without it, for each atom, over the unstrained bulk metal. If the first is negative, a whole layer is lower than large islands on this bare surface, so the metal wets it in equilibrium. If it's positive, this pseudomorphic layer alone doesn't wet.", "known_errors": "This method missed our own mark against measurements. In r²SCAN+rVV10 the first layer's sign gave the observed growth in 29 of 35 pairs, and wrongly said 'wets' in 1 and 'does not wet' in 5, while guessing that metals alone are wetted gets 29. Most of the latter misses are cobalt's. Real growth needn't be in equilibrium, and no nitride or carbide was among those pairs. On twelve of their own faces, metals' layers, which should be zero, were within 0.04 eV of it (about 1% of their cohesive energies). The smallest cell can hold a layer that isn't stable. ", "doubts": ["Some of these results are doubtful; see the notes after them."], "layers'_energies_over_the_bulk_metal_eV": {"layer 1": {"r²SCAN+rVV10": 0.5, "PBEsol": 1.01, "rev-vdW-DF2": 0.96, "RPBE": 0.92}, "layer 2": {"r²SCAN+rVV10": 0.7, "PBEsol": 0.4, "rev-vdW-DF2": 0.44, "RPBE": 0.84}, "layer 3": {"r²SCAN+rVV10": -0.2, "PBEsol": -0.16, "rev-vdW-DF2": -0.14, "RPBE": -0.39}}, "agreement_on_the_sign": {"layer 1": "all 4 methods agree", "layer 2": "all 4 methods agree", "layer 3": "all 4 methods agree"}, "first_layer's_change_of_the_surface_energy_J_per_m2": {"r²SCAN+rVV10": 0.67, "PBEsol": 1.37, "rev-vdW-DF2": 1.27, "RPBE": 1.19}, "first_layer's_binding_against_free_atoms_eV": {"r²SCAN+rVV10": 4.41, "PBEsol": 4.97, "rev-vdW-DF2": 4.61, "RPBE": 3.91}, "first_layer_buried_under_the_substrate's_top_layer_over_lying_on_it_eV": {"r²SCAN+rVV10": -0.43, "PBEsol": -0.51, "rev-vdW-DF2": -0.51, "RPBE": -0.58}, "free_atom's_unpaired_electrons": {"r²SCAN+rVV10": 5.0, "PBEsol": 5.0, "rev-vdW-DF2": 5.0, "RPBE": 5.0}, "bulk_metal_cohesive_energy_eV": {"r²SCAN+rVV10": 4.91, "PBEsol": 5.97, "rev-vdW-DF2": 5.56, "RPBE": 4.83}, "in_r²SCAN+rVV10": {"surface_cell_ang": [[2.9, 0.0], [0.0, 4.101]], "bulk_metal": "bcc, with a = 2.975 Å", "principal_strains_of_the_layers_percent": {"against fcc (110) at the same volume per atom": [9.4, 9.4]}, "clean_slab": {"work_function_eV": 4.99}, "with 1 layer": {"neighbours_beneath_from_the_first_layer_up": ["1 Au at 2.69 Å and 4 Au at 2.72 Å, and straight above Au at a depth of 2.69 Å"], "bader_charges_from_the_first_layer_up_e": [0.95], "Hirshfeld_moments_from_the_first_layer_up_muB": [2.86], "top_layer's_d_band_centre_within_-10_to_8_eV_of_the_Fermi_level_eV": 0.8, "work_function_eV": 3.53, "atoms_ang": ["Au 0.000 0.000 2.000", "Au 1.450 2.050 3.450", "Au 0.000 0.000 4.900", "Au 1.450 2.050 6.350", "Au 0.000 0.000 7.811", "Au 1.450 2.050 9.252", "Au 0.000 0.000 10.717", "Au 1.450 2.050 12.160", "Au 0.000 0.000 13.632", "Au 1.450 2.050 15.077", "Au 0.000 0.000 16.724", "V 1.450 2.050 17.765"]}, "with 2 layers": {"neighbours_beneath_from_the_first_layer_up": ["1 Au at 2.79 Å and 4 Au at 2.82 Å, and straight above Au at a depth of 2.79 Å", "1 Au at 2.67 Å and 4 V at 2.87 Å, and straight above Au at a depth of 2.67 Å"], "top_layer's_other_places_over_this_one_eV": {"2 V at 2.50 Å and 2 Au at 2.88 Å": 0.32}, "bader_charges_from_the_first_layer_up_e": [0.6, 0.26], "Hirshfeld_moments_from_the_first_layer_up_muB": [1.99, -2.79], "top_layer's_d_band_centre_within_-10_to_8_eV_of_the_Fermi_level_eV": 1.04, "work_function_eV": 3.65, "atoms_ang": ["Au 0.000 0.000 2.000", "Au 1.450 2.050 3.450", "Au 0.000 0.000 4.900", "Au 1.450 2.050 6.349", "Au 0.000 -0.002 7.811", "Au 1.450 2.048 9.251", "Au 0.000 -0.003 10.717", "Au 1.450 2.047 12.156", "Au 0.000 -0.004 13.627", "Au 1.450 2.045 15.079", "Au 0.000 -0.006 16.582", "V 1.450 2.044 17.868", "V 2.900 4.094 19.250"]}, "with 3 layers": {"neighbours_beneath_from_the_first_layer_up": ["2 Au at 2.74 Å, 1 Au at 2.83 Å and 2 Au at 2.95 Å", "2 V at 2.48 Å and 1 Au at 2.64 Å", "1 V at 2.40 Å and 2 V at 2.53 Å"], "bader_charges_from_the_first_layer_up_e": [0.57, 0.27, 0.0], "Hirshfeld_moments_from_the_first_layer_up_muB": [1.27, 0.79, -2.18], "top_layer's_d_band_centre_within_-10_to_8_eV_of_the_Fermi_level_eV": 0.86, "work_function_eV": 4.03, "atoms_ang": ["Au 0.000 0.000 2.000", "Au 1.450 2.050 3.450", "Au 0.000 0.000 4.900", "Au 1.449 2.050 6.348", "Au -0.001 0.000 7.807", "Au 1.448 2.051 9.248", "Au -0.003 0.001 10.710", "Au 1.446 2.051 12.153", "Au -0.007 0.001 13.616", "Au 1.426 2.052 15.075", "Au -0.085 0.002 16.569", "V 1.155 2.052 17.890", "V 1.934 4.103 19.053", "V 3.030 6.153 20.061"]}, "with the buried layer": {"top_atoms_ang": ["Au 0.000 0.000 13.645", "Au 1.450 2.050 15.063", "V 0.000 0.000 16.525", "Au 1.450 2.050 17.860"]}}, "notes_on_the_results": {"doubts": ["The program questioned the state or energy of the free atom in PBEsol (fractionally_occupied_shell) and the free atom in rev-vdW-DF2 (fractionally_occupied_shell).", "With the stack of 2, a layer moved from r²SCAN+rVV10's structure by 1.1 Å in PBEsol and 1.1 Å in rev-vdW-DF2, so that energy is of another structure, which also affects any that is counted from it.", "Under the stack of 1 an atom of the substrate moved by 0.4 Å in RPBE, so the energy there includes a change of the substrate itself."]}, "run_times": ["r²SCAN+rVV10 relaxation of a bulk metal in the DFT code, 2 runs (1 atoms): 8 to 10 s each on 8 vCPUs (AMD EPYC).", "r²SCAN+rVV10 relaxation of a clean slab (11 atoms): 105 s on 16 vCPUs (AMD EPYC).", "r²SCAN+rVV10 relaxation of whole layers, with the search for lower states, in the DFT code, 20 runs (12 to 14 atoms): 615 to 8,952 s each on 8 vCPUs (AMD EPYC, AMD EPYC 9755, Intel Xeon).", "r²SCAN+rVV10 relaxation of whole layers from a shifted start, with no symmetry, in the DFT code, 5 runs (12 to 14 atoms): 367 to 632 s each on 8 vCPUs (AMD EPYC, AMD EPYC 9755).", "PBEsol relaxation of a bulk metal in the DFT code, 2 runs (1 atoms): 7 to 11 s each on 8 vCPUs (AMD EPYC).", "PBEsol relaxation of a clean slab (11 atoms): 14 s on 16 vCPUs (AMD EPYC).", "PBEsol relaxation of whole layers, with the search for lower states, in the DFT code, 5 runs (12 to 14 atoms): 121 to 751 s each on 8 vCPUs (AMD EPYC).", "PBEsol relaxation of whole layers from a shifted start, with no symmetry, in the DFT code, 4 runs (12 to 14 atoms): 145 to 766 s each on 8 vCPUs (AMD EPYC).", "rev-vdW-DF2 relaxation of a bulk metal in the DFT code, 2 runs (1 atoms): 7 to 11 s each on 8 vCPUs (AMD EPYC).", "rev-vdW-DF2 relaxation of a clean slab (11 atoms): 14 s on 16 vCPUs (AMD EPYC).", "rev-vdW-DF2 relaxation of whole layers, with the search for lower states, in the DFT code, 5 runs (12 to 14 atoms): 146 to 839 s each on 8 vCPUs (AMD EPYC).", "rev-vdW-DF2 relaxation of whole layers from a shifted start, with no symmetry, in the DFT code, 4 runs (12 to 14 atoms): 118 to 584 s each on 8 vCPUs (AMD EPYC).", "RPBE relaxation of a bulk metal in the DFT code, 2 runs (1 atoms): 7 to 10 s each on 8 vCPUs (AMD EPYC).", "RPBE relaxation of a clean slab (11 atoms): 13 s on 16 vCPUs (AMD EPYC).", "RPBE relaxation of whole layers, with the search for lower states, in the DFT code, 5 runs (12 to 14 atoms): 122 to 592 s each on 8 vCPUs (AMD EPYC).", "RPBE relaxation of whole layers from a shifted start, with no symmetry, in the DFT code, 4 runs (12 to 14 atoms): 211 to 311 s each on 8 vCPUs (AMD EPYC).", "r²SCAN+rVV10 single point of a clean slab, with the search for lower states, in the DFT code (11 atoms): 83 s on 16 vCPUs (AMD EPYC).", "r²SCAN+rVV10 states of a free atom in the DFT code (1 atoms): 68 s on 8 vCPUs (AMD EPYC).", "PBEsol single point of a clean slab, with the search for lower states, in the DFT code (11 atoms): 58 s on 16 vCPUs (AMD EPYC).", "PBEsol states of a free atom in the DFT code (1 atoms): 22 s on 8 vCPUs (AMD EPYC).", "rev-vdW-DF2 single point of a clean slab, with the search for lower states, in the DFT code (11 atoms): 54 s on 16 vCPUs (AMD EPYC).", "rev-vdW-DF2 states of a free atom in the DFT code (1 atoms): 48 s on 8 vCPUs (AMD EPYC).", "RPBE single point of a clean slab, with the search for lower states, in the DFT code (11 atoms): 54 s on 16 vCPUs (AMD EPYC).", "RPBE states of a free atom in the DFT code (1 atoms): 31 s on 8 vCPUs (AMD EPYC)."]}